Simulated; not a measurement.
{"series": "Cl in silicides, at vacancies", "what_changes": "the host", "about": "These values are gathered from the members' own records, and the series may have further members that aren't given here. A pair of members is compared in the methods that have both. The methods disagree on it if two put it in opposite orders, each by more than any stated margin, and it's otherwise too close to tell if one is within that margin. Signs are counted likewise. A percentage is null where the mean size is within the margin. Agreement between methods doesn't show that they're right.", "quantities": [{"quantity": "the static solution energy from the guest's element, with the removed atom going to its own pure element, in eV", "methods_and_checks": ["The guest's element is taken as Cl₂ gas. Calculated in VASP, in an ideal crystal, at r²SCAN's structures, which began from learned potentials' searches. The other methods are single points. We found no sound measurement for this sort of guest and host, so these values are unchecked."], "members": [{"member": "C49 TiSi₂ (Si site)", "note": "Si has 2 kinds of site, and its lowest vacancy found is on the Wyckoff site 4c alone, and on another site 4c with the guest, so the binding energy includes that move.", "r²SCAN": 2.26, "r²SCAN+rVV10": 2.15, "PBEsol": 2.26, "RPBE": 2.49}, {"member": "C49 TiSi₂ (Ti site)", "r²SCAN": 5.99, "r²SCAN+rVV10": 5.89, "PBEsol": 5.47, "RPBE": 5.73}, {"member": "TiSi₂ (Si site)", "r²SCAN": 1.02, "r²SCAN+rVV10": 0.88, "PBEsol": 1.08, "RPBE": 1.53}, {"member": "TiSi₂ (Ti site)", "note": "That vacancy isn't a plain one: with the guest a host atom takes another element's site.", "r²SCAN": 4.94, "r²SCAN+rVV10": 4.81, "PBEsol": 4.64, "RPBE": 5.02}, {"member": "Ti₅Si₃ (Si site)", "r²SCAN": 1.38, "r²SCAN+rVV10": 1.22, "PBEsol": 1.28, "RPBE": 1.9}, {"member": "Ti₅Si₃ (Ti site)", "note": "Ti has 2 kinds of site, and its lowest vacancy found is on the Wyckoff site 4d alone, and on the site 6g with the guest, so the binding energy includes that move. The guest is hardly bound, or repelled, at the places tried near that vacancy, and one further off may bind it more.", "r²SCAN": 1.1, "r²SCAN+rVV10": 0.99, "PBEsol": 1.04, "RPBE": 1.54}, {"member": "VSi₂ (Si site)", "r²SCAN": 2.82, "r²SCAN+rVV10": 2.67, "PBEsol": 2.64, "RPBE": 3.12}, {"member": "VSi₂ (V site)", "r²SCAN": 6.2, "r²SCAN+rVV10": 6.05, "PBEsol": 5.54, "RPBE": 6.03}, {"member": "CoSi (Co site)", "note": "Its own record lists a doubt.", "r²SCAN": 6.49, "r²SCAN+rVV10": 6.35, "PBEsol": 6.08, "RPBE": 6.31}, {"member": "CoSi (Si site)", "note": "Its own record lists a doubt.", "r²SCAN": 4.73, "r²SCAN+rVV10": 4.61, "PBEsol": 4.34, "RPBE": 4.63}, {"member": "NiSi (Ni site)", "note": "That vacancy isn't a plain one: with the guest a host atom takes another element's site. Its own record lists a doubt.", "r²SCAN": 4.67, "r²SCAN+rVV10": 4.56, "PBEsol": 4.59, "RPBE": 4.73}, {"member": "NiSi (Si site)", "note": "Its own record lists a doubt.", "r²SCAN": 2.42, "r²SCAN+rVV10": 2.32, "PBEsol": 2.58, "RPBE": 2.69}, {"member": "Ni₂Si (Ni site)", "note": "Ni has 2 kinds of site, and its lowest vacancy found is on the Wyckoff site 4c alone, and on another site 4c with the guest, so the binding energy includes that move. That vacancy isn't a plain one: with the guest a host atom takes another element's site. Its own record lists a doubt.", "r²SCAN": 4.9, "r²SCAN+rVV10": 4.77, "PBEsol": 4.67, "RPBE": 5.0}, {"member": "Ni₂Si (Si site)", "note": "Its own record lists a doubt.", "r²SCAN": 3.75, "r²SCAN+rVV10": 3.64, "PBEsol": 3.68, "RPBE": 3.8}, {"member": "Ni₃Si (Ni site)", "note": "Its own record lists a doubt.", "r²SCAN": 4.0, "r²SCAN+rVV10": 3.89, "PBEsol": 3.64, "RPBE": 3.91}, {"member": "Ni₃Si (Si site)", "note": "Its own record lists a doubt.", "r²SCAN": 4.54, "r²SCAN+rVV10": 4.45, "PBEsol": 4.56, "RPBE": 4.56}, {"member": "ZrSi₂ (Si site)", "note": "Si has 2 kinds of site, and its lowest vacancy found is on the Wyckoff site 4c alone, and on another site 4c with the guest, so the binding energy includes that move.", "r²SCAN": 1.05, "r²SCAN+rVV10": 0.96, "PBEsol": 1.34, "RPBE": 1.52}, {"member": "ZrSi₂ (Zr site)", "note": "That vacancy isn't a plain one: with the guest a host atom leaves its site.", "r²SCAN": 5.22, "r²SCAN+rVV10": 5.14, "PBEsol": 5.26, "RPBE": 5.26}, {"member": "NbSi₂ (Nb site)", "note": "In the lowest interstitial at least one of the host's atoms has left its own site, which may take a high barrier. The values assume that such an atom stays near, though it may go off altogether and leave the guest with a vacancy. Its own record lists a doubt.", "r²SCAN": 5.88, "r²SCAN+rVV10": 5.76, "PBEsol": 5.35, "RPBE": 5.81}, {"member": "NbSi₂ (Si site)", "note": "In the lowest interstitial at least one of the host's atoms has left its own site, which may take a high barrier. The values assume that such an atom stays near, though it may go off altogether and leave the guest with a vacancy. Its own record lists a doubt.", "r²SCAN": 2.26, "r²SCAN+rVV10": 2.12, "PBEsol": 2.23, "RPBE": 2.69}, {"member": "MoSi₂ (Mo site)", "note": "Its own record lists a doubt.", "r²SCAN": 6.43, "r²SCAN+rVV10": 6.29, "PBEsol": 5.88, "RPBE": 6.3}, {"member": "MoSi₂ (Si site)", "note": "Its own record lists a doubt.", "r²SCAN": 3.7, "r²SCAN+rVV10": 3.56, "PBEsol": 3.35, "RPBE": 3.78}, {"member": "Mo₃Si (Mo site)", "r²SCAN": 4.05, "r²SCAN+rVV10": 3.89, "PBEsol": 3.61, "RPBE": 4.14}, {"member": "Mo₃Si (Si site)", "r²SCAN": 5.13, "r²SCAN+rVV10": 5.0, "PBEsol": 4.83, "RPBE": 5.21}, {"member": "CsCl-type RuSi (Ru site)", "note": "Its own record lists a doubt.", "r²SCAN": 6.37, "r²SCAN+rVV10": 6.24, "PBEsol": 5.67, "RPBE": 6.1}, {"member": "CsCl-type RuSi (Si site)", "note": "Its own record lists a doubt.", "r²SCAN": 4.15, "r²SCAN+rVV10": 4.05, "PBEsol": 3.9, "RPBE": 4.17}, {"member": "RhSi (Rh site)", "r²SCAN": 4.14, "r²SCAN+rVV10": 4.05, "PBEsol": 3.97, "RPBE": 4.24}, {"member": "RhSi (Si site)", "r²SCAN": 2.93, "r²SCAN+rVV10": 2.83, "PBEsol": 3.13, "RPBE": 3.3}, {"member": "Pd₂Si (Pd site)", "note": "Pd has 2 kinds of site, and its lowest vacancy found is on the Wyckoff site 3g with or without the guest. That vacancy isn't a plain one: with the guest a host atom leaves its site.", "r²SCAN": 2.38, "r²SCAN+rVV10": 2.37, "PBEsol": 2.74, "RPBE": 2.61}, {"member": "Pd₂Si (Si site)", "note": "Si has 2 kinds of site, and its lowest vacancy found is on the Wyckoff site 2c with or without the guest.", "r²SCAN": 2.08, "r²SCAN+rVV10": 2.06, "PBEsol": 2.68, "RPBE": 2.47}, {"member": "TaSi₂ (Si site)", "r²SCAN": 2.87, "r²SCAN+rVV10": 2.73, "PBEsol": 2.72, "RPBE": 3.16}, {"member": "TaSi₂ (Ta site)", "r²SCAN": 5.89, "r²SCAN+rVV10": 5.76, "PBEsol": 5.3, "RPBE": 5.75}, {"member": "WSi₂ (Si site)", "note": "Its own record lists a doubt.", "r²SCAN": 4.14, "r²SCAN+rVV10": 4.0, "PBEsol": 3.73, "RPBE": 4.13}, {"member": "WSi₂ (W site)", "note": "Its own record lists a doubt.", "r²SCAN": 6.04, "r²SCAN+rVV10": 5.9, "PBEsol": 5.5, "RPBE": 5.9}, {"member": "IrSi (Ir site)", "note": "Its own record lists a doubt.", "r²SCAN": 3.27, "r²SCAN+rVV10": 3.18, "PBEsol": 3.07, "RPBE": 3.4}, {"member": "IrSi (Si site)", "note": "Its own record lists a doubt.", "r²SCAN": 3.74, "r²SCAN+rVV10": 3.64, "PBEsol": 3.75, "RPBE": 3.96}], "agreement": {"margin": 0.03, "all methods": {"on_each_member's_sign": {"agree": 36, "disagree": 0}, "on_each_pair's_order": {"agree": 593, "disagree": 18, "too_close_to_tell": 19}}, "r²SCAN+rVV10 against r²SCAN": {"on_each_member's_sign": {"agree": 36, "disagree": 0}, "on_each_pair's_order": {"agree": 619, "disagree": 1, "too_close_to_tell": 10}, "mean_difference": -0.115, "mean_absolute_difference_as_percent_of_the_mean_size": 2.9, "mean_absolute_difference_in_changes_between_members_as_percent_of_their_mean_size": 1.8}, "PBEsol against r²SCAN": {"on_each_member's_sign": {"agree": 36, "disagree": 0}, "on_each_pair's_order": {"agree": 601, "disagree": 16, "too_close_to_tell": 13}, "mean_difference": -0.19, "mean_absolute_difference_as_percent_of_the_mean_size": 7.2, "mean_absolute_difference_in_changes_between_members_as_percent_of_their_mean_size": 17.8}, "RPBE against r²SCAN": {"on_each_member's_sign": {"agree": 36, "disagree": 0}, "on_each_pair's_order": {"agree": 609, "disagree": 4, "too_close_to_tell": 17}, "mean_difference": 0.11, "mean_absolute_difference_as_percent_of_the_mean_size": 5.0, "mean_absolute_difference_in_changes_between_members_as_percent_of_their_mean_size": 13.4}}}, {"quantity": "the static binding energy of an interstitial guest to the vacancy, positive where they attract, in eV", "methods_and_checks": ["Calculated in VASP, in an ideal crystal, at r²SCAN's structures, which began from learned potentials' searches. The other methods are single points. We found no sound measurement for this sort of guest and host, so these values are unchecked."], "members": [{"member": "C49 TiSi₂ (Si site)", "note": "Si has 2 kinds of site, and its lowest vacancy found is on the Wyckoff site 4c alone, and on another site 4c with the guest, so the binding energy includes that move.", "r²SCAN": 4.42, "r²SCAN+rVV10": 4.52, "PBEsol": 4.47, "RPBE": 4.13}, {"member": "C49 TiSi₂ (Ti site)", "r²SCAN": 2.92, "r²SCAN+rVV10": 2.98, "PBEsol": 3.05, "RPBE": 2.8}, {"member": "TiSi₂ (Si site)", "r²SCAN": 4.83, "r²SCAN+rVV10": 4.98, "PBEsol": 5.37, "RPBE": 4.69}, {"member": "TiSi₂ (Ti site)", "note": "That vacancy isn't a plain one: with the guest a host atom takes another element's site.", "r²SCAN": 2.62, "r²SCAN+rVV10": 2.72, "PBEsol": 3.04, "RPBE": 2.66}, {"member": "Ti₅Si₃ (Si site)", "r²SCAN": 0.95, "r²SCAN+rVV10": 0.99, "PBEsol": 0.91, "RPBE": 0.8}, {"member": "Ti₅Si₃ (Ti site)", "note": "Ti has 2 kinds of site, and its lowest vacancy found is on the Wyckoff site 4d alone, and on the site 6g with the guest, so the binding energy includes that move. The guest is hardly bound, or repelled, at the places tried near that vacancy, and one further off may bind it more.", "r²SCAN": 0.03, "r²SCAN+rVV10": -0.02, "PBEsol": -0.04, "RPBE": 0.08}, {"member": "VSi₂ (Si site)", "r²SCAN": 6.75, "r²SCAN+rVV10": 6.87, "PBEsol": 6.55, "RPBE": 6.07}, {"member": "VSi₂ (V site)", "r²SCAN": 4.44, "r²SCAN+rVV10": 4.51, "PBEsol": 4.34, "RPBE": 4.08}, {"member": "CoSi (Co site)", "note": "Its own record lists a doubt.", "r²SCAN": 3.65, "r²SCAN+rVV10": 3.76, "PBEsol": 3.78, "RPBE": 3.46}, {"member": "CoSi (Si site)", "note": "Its own record lists a doubt.", "r²SCAN": 6.9, "r²SCAN+rVV10": 7.07, "PBEsol": 7.04, "RPBE": 6.28}, {"member": "NiSi (Ni site)", "note": "That vacancy isn't a plain one: with the guest a host atom takes another element's site. Its own record lists a doubt.", "r²SCAN": 2.08, "r²SCAN+rVV10": 2.13, "PBEsol": 2.04, "RPBE": 1.79}, {"member": "NiSi (Si site)", "note": "Its own record lists a doubt.", "r²SCAN": 3.93, "r²SCAN+rVV10": 4.07, "PBEsol": 4.09, "RPBE": 3.44}, {"member": "Ni₂Si (Ni site)", "note": "Ni has 2 kinds of site, and its lowest vacancy found is on the Wyckoff site 4c alone, and on another site 4c with the guest, so the binding energy includes that move. That vacancy isn't a plain one: with the guest a host atom takes another element's site. Its own record lists a doubt.", "r²SCAN+rVV10": 2.39, "RPBE": 1.96}, {"member": "Ni₂Si (Si site)", "note": "Its own record lists a doubt.", "r²SCAN": 4.34, "r²SCAN+rVV10": 4.47, "PBEsol": 4.38, "RPBE": 3.82}, {"member": "Ni₃Si (Ni site)", "note": "Its own record lists a doubt.", "r²SCAN": 4.15, "r²SCAN+rVV10": 4.31, "PBEsol": 4.27, "RPBE": 3.69}, {"member": "Ni₃Si (Si site)", "note": "Its own record lists a doubt.", "r²SCAN": 5.74, "r²SCAN+rVV10": 5.96, "PBEsol": 5.74, "RPBE": 4.96}, {"member": "ZrSi₂ (Si site)", "note": "Si has 2 kinds of site, and its lowest vacancy found is on the Wyckoff site 4c alone, and on another site 4c with the guest, so the binding energy includes that move.", "r²SCAN": 3.61, "r²SCAN+rVV10": 3.69, "PBEsol": 3.8, "RPBE": 3.49}, {"member": "ZrSi₂ (Zr site)", "note": "That vacancy isn't a plain one: with the guest a host atom leaves its site.", "r²SCAN": 2.26, "PBEsol": 2.28, "RPBE": 2.21}, {"member": "NbSi₂ (Nb site)", "note": "In the lowest interstitial at least one of the host's atoms has left its own site, which may take a high barrier. The values assume that such an atom stays near, though it may go off altogether and leave the guest with a vacancy. Its own record lists a doubt.", "r²SCAN": 3.48, "r²SCAN+rVV10": 3.58, "PBEsol": 3.88, "RPBE": 3.54}, {"member": "NbSi₂ (Si site)", "note": "In the lowest interstitial at least one of the host's atoms has left its own site, which may take a high barrier. The values assume that such an atom stays near, though it may go off altogether and leave the guest with a vacancy. Its own record lists a doubt.", "r²SCAN": 5.55, "r²SCAN+rVV10": 5.71, "PBEsol": 5.93, "RPBE": 5.37}, {"member": "MoSi₂ (Mo site)", "note": "Its own record lists a doubt.", "r²SCAN": 5.82, "r²SCAN+rVV10": 5.92, "PBEsol": 5.54, "RPBE": 5.32}, {"member": "MoSi₂ (Si site)", "note": "Its own record lists a doubt.", "r²SCAN": 6.92, "r²SCAN+rVV10": 7.07, "PBEsol": 6.79, "RPBE": 6.35}, {"member": "Mo₃Si (Mo site)", "r²SCAN": 5.83, "r²SCAN+rVV10": 5.97, "PBEsol": 5.91, "RPBE": 5.48}, {"member": "Mo₃Si (Si site)", "r²SCAN": 6.22, "r²SCAN+rVV10": 6.37, "PBEsol": 6.24, "RPBE": 5.84}, {"member": "CsCl-type RuSi (Ru site)", "note": "Its own record lists a doubt.", "r²SCAN": 4.47, "r²SCAN+rVV10": 4.63, "PBEsol": 4.83, "RPBE": 4.37}, {"member": "CsCl-type RuSi (Si site)", "note": "Its own record lists a doubt.", "r²SCAN": 4.91, "r²SCAN+rVV10": 5.15, "PBEsol": 5.45, "RPBE": 4.85}, {"member": "RhSi (Rh site)", "r²SCAN": 3.78, "r²SCAN+rVV10": 3.84, "PBEsol": 3.8, "RPBE": 3.61}, {"member": "RhSi (Si site)", "r²SCAN": 5.1, "r²SCAN+rVV10": 5.25, "PBEsol": 5.05, "RPBE": 4.59}, {"member": "Pd₂Si (Pd site)", "note": "Pd has 2 kinds of site, and its lowest vacancy found is on the Wyckoff site 3g with or without the guest. That vacancy isn't a plain one: with the guest a host atom leaves its site.", "r²SCAN+rVV10": 1.42, "PBEsol": 1.5, "RPBE": 1.24}, {"member": "Pd₂Si (Si site)", "note": "Si has 2 kinds of site, and its lowest vacancy found is on the Wyckoff site 2c with or without the guest.", "r²SCAN": 2.38, "r²SCAN+rVV10": 2.55, "PBEsol": 2.79, "RPBE": 2.03}, {"member": "TaSi₂ (Si site)", "r²SCAN": 5.76, "r²SCAN+rVV10": 5.88, "PBEsol": 5.86, "RPBE": 5.34}, {"member": "TaSi₂ (Ta site)", "r²SCAN": 4.17, "r²SCAN+rVV10": 4.24, "PBEsol": 4.25, "RPBE": 3.93}, {"member": "WSi₂ (Si site)", "note": "Its own record lists a doubt.", "r²SCAN": 6.66, "r²SCAN+rVV10": 6.81, "PBEsol": 6.61, "RPBE": 6.17}, {"member": "WSi₂ (W site)", "note": "Its own record lists a doubt.", "r²SCAN": 6.07, "r²SCAN+rVV10": 6.18, "PBEsol": 5.75, "RPBE": 5.5}, {"member": "IrSi (Ir site)", "note": "Its own record lists a doubt.", "r²SCAN": 3.34, "r²SCAN+rVV10": 3.44, "PBEsol": 3.32, "RPBE": 3.21}, {"member": "IrSi (Si site)", "note": "Its own record lists a doubt.", "r²SCAN": 4.54, "r²SCAN+rVV10": 4.7, "PBEsol": 4.46, "RPBE": 4.19}]}]}